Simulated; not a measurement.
{"formula": "Ba4PdTi2O10", "space_group": "Cmce", "property": "effective masses", "method": {"name": "r²SCAN without spin–orbit coupling or phonons, as the bare bands' conductivity masses, averaged over each edge's carriers at 300 K", "program": "The DFT code and BoltzTraP2 26.3.1"}, "notes": ["A carrier's mass is the harmonic mean over directions.", "The distance to the next band is the least at one k-point, among the states within 0.1 eV of the edge.", "Coordinates of k are in the reciprocal axes of the conventional cell.", "The remaining notes are on the crystal's structure and ground state.", "In our tests on compounds of Rh, Ir, Pd, Pt or Au with oxygen or a halogen, the gap in r²SCAN was typically 30 to 50% narrower than HSE06's, which may itself be too wide."], "caution": "Some of these results are doubtful; see the notes after them.", "values": {"electron_mass_mₑ": 2.8, "electron_masses_by_direction_mₑ": {"along c": 1.5, "along a": 3.5, "along b": 10}, "electron_density_of_states_mass_mₑ": 4.3, "effective_density_of_conduction_states_at_300_K_per_cm3": 2.2e+20, "conduction_bottom_at": "zone-boundary point k = (0, 1, 0)", "distance_to_the_next_conduction_band_eV": 0.0, "hole_mass_mₑ": 3.2, "hole_masses_by_direction_mₑ": {"along a": 1.4, "along c": 7.2, "along b": 18}, "hole_density_of_states_mass_mₑ": 3.9, "effective_density_of_valence_states_at_300_K_per_cm3": 2e+20, "valence_top_at": "zone-boundary point k = (0, 1, 0)", "distance_to_the_next_valence_band_eV": 0.0}, "structure": {"cell": {"a": 5.783, "b": 13.387, "c": 13.096}, "sites": [["Ba", "8f", 0, 0.0313, 0.3599], ["Ba", "8f", 0, 0.2348, 0.1036], ["Pd", "4a", 0, 0, 0], ["Ti", "8f", 0, 0.1356, 0.845], ["O", "8e", 0.25, 0.3768, 0.25], ["O", "8f", 0, 0.0353, 0.1502], ["O", "8f", 0, 0.2312, 0.3539], ["O", "16g", 0.2253, 0.1079, 0.962]], "relaxed_in": "r²SCAN", "starting_structure": "a guess, made by putting other elements into another crystal's structure, and relaxing or resizing it with learned potentials"}, "ground_state": {"method": "r²SCAN", "program": "dft", "energy_above_hull_meV_per_atom": 0, "magnetic_order": "none"}, "notes_on_the_results": {"on_the_method": {"known_error": "We have no test on bands as narrow as its holes', whose masses depend strongly on the functional, and whose real carriers often hop as small polarons."}}, "run_times": {"this_property": ["r²SCAN single point with band energies, 5 runs (34 atoms, 16 k-points): from 13 s (bands at 30 k-points) to 81 s (bands at 320 k-points) on 16 vCPUs, summing to 4.0 min.", "BoltzTraP2, band interpolation and Boltzmann transport (34 atoms, 10 bands, 389 irreducible k-points): 6 s on 4 vCPUs (AMD EPYC).", "Together these used 64 vCPU-minutes."]}}